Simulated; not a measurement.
{"formula": "FeAl2S4", "space_group": "Fd-3m", "property": "a calculation that gave no result", "of": {"calculation": "a calculation of field gradients", "settings": {"element": "Al", "spin_orbit": false}}, "method": {"name": "a calculation of field gradients, for the crystal as relaxed in r²SCAN", "program": "dft"}, "notes": ["The remaining notes are on the crystal's structure and ground state.", "r²SCAN can choose the wrong magnetic order, or give one to a crystal that really has none."], "caution": "The crystal's structure or ground state is in some doubt; see the notes after the results.", "structure": {"origin_choice": 2, "cell": {"a": 10.025}, "sites": [["Fe", "8a", 0.125, 0.125, 0.125], ["Al", "16d", 0.5, 0.5, 0.5], ["S", "32e", 0.2591, 0.2591, 0.2591]], "relaxed_in": "r²SCAN", "starting_structure": "a guess, made by putting other elements into another crystal's structure, and relaxing or resizing it with learned potentials"}, "ground_state": {"method": "r²SCAN", "program": "dft", "energy_above_hull_meV_per_atom": 0, "magnetic_order": "antiferromagnetic"}, "notes_on_the_results": {"notes": ["The electrons settled in another state when they were calculated again.", "The remaining notes are on the crystal's structure and ground state.", "In its magnetic order, a distortion strains the crystal by up to 1.0%, which is averaged out in the structure that is given.", "Without a U, the gap in r²SCAN of a compound with moments on an open d shell can be several times too narrow."]}, "run_times": {"this_calculation": ["r²SCAN single point with electric field gradients, 2 runs (28 atoms, 72 k-points, spin-polarised): 57 to 65 s each on 16 vCPUs (AMD EPYC)."]}}